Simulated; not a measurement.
{"material": "Fm-3m LiF(100) on Fm-3m GeTe(100)", "family": "junctions of semiconductors and insulators", "design": {"substrate": "GeTe Fm-3m", "film": "LiF", "fit": 1}, "method": "One abrupt interface between two stoichiometric slabs in vacuum, at 0 K, with the film strained to the substrate. Indices are on the axes of each space group's standard setting. Each crystal was relaxed beforehand in r²SCAN+rVV10 in VASP. The learned potential PET-MAD ranked its faces and endings, and with D3 chose the arrangement, and but for magnetic metals and some other magnets set the film's thinning and inner displacements and each slab's far face, which DFT holds as they are. r²SCAN+rVV10 in our DFT code (PAW, 480 eV, dipole correction) relaxed up to 6 Å on each side of the interface, and the same atoms of each slab alone, for up to three pairs of endings. The values are those of the pair with the highest work of separation less the cost of its two cuts, which is the potential's less what the bare slabs gain in DFT. Band edges are those of the unstrained bulk crystals in HSE06, plus any spin–orbit shift from r²SCAN in VASP, lined up by the atoms' potentials in each slab's middle, and followed to the interface along any field there.", "check_against_measurements": {"summary": "The valence offsets were compared with published measurements on 103 pairs, whatever face was measured, and the conduction offsets on 40, many of them derived from measured gaps. They were 0.91 and 0.93 eV off (root mean square). Half of the valence offsets were within 0.38 eV, but 19 missed by over 1 eV, and the worst by 3.9 eV. Sorted afterwards, those with a face that is said to be made neutral by a partly filled plane, or with a warning of a field, did no better than predicting no change, and those with a gap of over 6 eV were about 1.2 eV off. The work and the dipole are unchecked. About a fifth of the library was added after this comparison: most of its magnets, ordered alloys and semimetals, every crystal of over 24 atoms, and those with Pr, Nd or a noble gas.", "properties": {"valence offset": {"bar": "missed, with a mean error in a change of 0.92 eV, against a bar of 0.35 and 1.76 for predicting no change", "least_change_taken_as_resolved": "0.95 eV"}, "conduction offset": {"bar": "missed, with a mean error in a change of 0.70 eV, against a bar of 0.35 and 1.42 for predicting no change", "least_change_taken_as_resolved": "0.95 eV"}}}, "known_limit": "Our DFT code often warns that a k-mesh, which is shifted off Γ, lacks the crystal's symmetry. For 107 bulk crystals with that warning, the HSE06 gaps were within 0.1 eV of VASP's. Its effect on the slabs is untested.", "warnings": ["Spin–orbit coupling may close or invert GeTe's gap, which these edges don't allow for, so they may be out by a few tenths of an eV.", "Nothing tests how far the two crystals would react in time, or whether this interface could be grown. Other faces, endings or oxygen contents can give very different values."], "substrate": {"formula": "GeTe", "space_group": "Fm-3m", "lattice_lengths_A": [5.945, 5.945, 5.945], "face": "(100)", "cells_in_the_ending": 1, "outer_planes_before_relaxing": "GeTe, GeTe at 3.0 Å", "on_the_relaxed_bare_face": "each element's outermost atom lies at a depth of 0.0 Å for Te and 0.2 Å for Ge", "hse06_gap_eV": 0.28, "r2scan_rvv10_gap_without_spin_orbit_coupling_eV": 0.12, "spin_orbit_coupling_included": true, "bare_ionisation_energy_eV": 4.28, "bare_electron_affinity_eV": 4.0}, "film": {"formula": "LiF", "space_group": "Fm-3m", "lattice_lengths_A": [3.966, 3.966, 3.966], "face": "(100)", "cells_in_the_ending": 1, "outer_planes_before_relaxing": "LiF, LiF at 2.0 Å", "on_the_relaxed_bare_face": "each element's outermost atom lies at a depth of 0.0 Å for F and 0.1 Å for Li", "note": "The lattice lengths are the unstrained crystal's, and the bare levels the strained film's.", "hse06_gap_eV": 11.85, "r2scan_rvv10_gap_without_spin_orbit_coupling_eV": 10.43, "spin_orbit_coupling_included": false, "bare_ionisation_energy_eV": 9.3, "bare_electron_affinity_eV": -2.54}, "fit": "9 cells of LiF(100) on 4 of GeTe(100), with [01-1] along [011], in 70.7 Å² and 226 atoms; the film is strained by −0.1% and −0.1% in the plane and +0.3% along its normal", "values": {"valence_offset_eV": -5.32, "conduction_offset_eV": 6.25, "work_of_separation_J_per_m2": 0.26, "shortest_distance_across_A": 3.24, "interface_dipole_eV": -0.3, "alignment": "straddling (type I), with the lower conduction edge in GeTe and the higher valence edge in GeTe"}, "standard_errors": {}, "definitions": {"valence_offset_eV": "The film's valence edge less the substrate's.", "conduction_offset_eV": "The film's conduction edge less the substrate's.", "work_of_separation_J_per_m2": "The energy to part the interface into two relaxed slabs, with the film still strained.", "shortest_distance_across_A": "The shortest distance between an atom of the substrate and one of the film.", "interface_dipole_eV": "How far joining raises the film's levels against the substrate's, from where a common vacuum level puts them."}, "search": ["the learned potential PET-MAD, with D3's dispersion, relaxed 32 placings, and has a work of separation of 0.39 J/m² for this one", "GeTe ends, before relaxing and in one cell of its face, in GeTe, GeTe at 3.0 Å", "LiF ends, before relaxing and in one cell of its face, in LiF, LiF at 2.0 Å"], "other_endings": [], "bonding": "shortest distance across 3.24 Å (Li–Te, the film's atom first); contacts within 1.17 times their covalent radii and 0.7 Å of both atoms' shortest: none", "structure": {"cell_A": [[8.407, 0.0, 0.0], [0.0, 8.407, 0.0], [0.0, 0.0, 53.76]], "symbols": "Ge Te Ge Te Ge Te Ge Te Ge Te Ge Te Ge Te Ge Te Ge Te Ge Te Ge Te Ge Te Ge Te Ge Te Ge Te Ge Te Ge Te Ge Te Ge Te Ge Te Ge Te Ge Te Ge Te Ge Te Ge Te Ge Te Ge Te Ge Te Ge Te Ge Te Ge Te Ge Te Li F Li F Li F Li F Li F Li F Li F Li F Li F Li F Li F Li F Li F Li F Li F Li F Li F Li F Li F Li F Li F Li F Li F Li F Li F Li F Li F Li F Li F Li F Li F Li F Li F Li F Li F Li F Li F Li F Li F Li F Li F Li F Li F Li F Li F Li F Li F Li F Li F Li F Li F Li F Li F Li F Li F Li F Li F Li F Li F Li F Li F Li F Li F Li F Li F Li F Li F Li F Li F Li F Li F Li F Li F Li F Li F Li F Li F Li F Li F Li F Li F", "substrate_atoms": 64, "positions_from_the_learned_potential_A": [[2.1, 2.27, 7.08], [0.0, 8.29, 6.9], [8.4, 0.09, 9.74], [2.1, 2.0, 9.86], [2.1, 2.1, 12.88], [0.0, 0.0, 12.88], [0.0, 0.0, 15.85], [2.1, 2.1, 15.85], [2.1, 2.1, 18.83], [0.0, 0.0, 18.83], [0.0, 0.0, 21.8], [2.1, 2.1, 21.8], [2.11, 2.16, 24.94], [0.01, 8.29, 24.84], [0.0, 0.13, 27.62], [2.11, 1.95, 27.74], [2.1, 6.47, 7.08], [0.0, 4.08, 6.9], [8.4, 4.3, 9.74], [2.1, 6.2, 9.86], [2.1, 6.31, 12.88], [0.0, 4.2, 12.88], [0.0, 4.2, 15.85], [2.1, 6.31, 15.85], [2.1, 6.31, 18.83], [0.0, 4.2, 18.83], [0.0, 4.2, 21.8], [2.1, 6.31, 21.8], [2.11, 6.37, 24.92], [0.01, 4.08, 24.88], [0.0, 4.37, 27.65], [2.11, 6.19, 27.73], [6.31, 2.27, 7.08], [4.2, 8.29, 6.9], [4.2, 0.09, 9.74], [6.31, 2.0, 9.86], [6.31, 2.1, 12.88], [4.2, 0.0, 12.88], [4.2, 0.0, 15.85], [6.31, 2.1, 15.85], [6.31, 2.1, 18.83], [4.2, 0.0, 18.83], [4.2, 0.0, 21.8], [6.31, 2.1, 21.8], [6.3, 2.16, 24.94], [4.21, 8.29, 24.82], [4.22, 0.13, 27.62], [6.31, 1.96, 27.74], [6.31, 6.47, 7.08], [4.2, 4.08, 6.9], [4.2, 4.3, 9.74], [6.31, 6.2, 9.86], [6.31, 6.31, 12.88], [4.2, 4.2, 12.88], [4.2, 4.2, 15.85], [6.31, 6.31, 15.85], [6.31, 6.31, 18.83], [4.2, 4.2, 18.83], [4.2, 4.2, 21.8], [6.31, 6.31, 21.8], [6.31, 6.37, 24.92], [4.21, 4.08, 24.85], [4.22, 4.38, 27.65], [6.31, 6.19, 27.73], [0.23, 6.63, 46.77], [1.63, 5.23, 46.86], [1.63, 5.23, 44.84], [0.23, 6.63, 44.83], [0.22, 6.63, 42.84], [1.62, 5.23, 42.84], [1.62, 5.23, 40.85], [0.22, 6.63, 40.85], [0.22, 6.63, 38.86], [1.62, 5.23, 38.86], [1.62, 5.23, 36.87], [0.22, 6.63, 36.87], [0.22, 6.63, 34.9], [1.63, 5.23, 34.87], [1.63, 5.23, 32.9], [0.22, 6.63, 32.88], [0.23, 6.63, 30.96], [1.62, 5.22, 30.89], [3.03, 6.63, 46.77], [4.43, 5.23, 46.86], [4.43, 5.23, 44.84], [3.03, 6.63, 44.83], [3.03, 6.63, 42.84], [4.43, 5.23, 42.84], [4.43, 5.23, 40.85], [3.03, 6.63, 40.85], [3.03, 6.63, 38.86], [4.43, 5.23, 38.86], [4.43, 5.23, 36.87], [3.03, 6.63, 36.87], [3.03, 6.63, 34.9], [4.43, 5.23, 34.87], [4.43, 5.23, 32.89], [3.03, 6.63, 32.86], [3.01, 6.63, 30.93], [4.42, 5.21, 30.8], [5.83, 6.63, 46.77], [7.23, 5.23, 46.86], [7.23, 5.23, 44.84], [5.83, 6.63, 44.83], [5.83, 6.63, 42.84], [7.23, 5.23, 42.84], [7.23, 5.23, 40.85], [5.83, 6.63, 40.85], [5.83, 6.63, 38.86], [7.23, 5.23, 38.86], [7.23, 5.23, 36.87], [5.83, 6.63, 36.87], [5.83, 6.63, 34.9], [7.23, 5.23, 34.87], [7.23, 5.23, 32.9], [5.82, 6.63, 32.85], [5.83, 6.63, 30.91], [7.24, 5.22, 30.87], [0.23, 3.82, 46.77], [1.63, 2.42, 46.86], [1.63, 2.43, 44.84], [0.23, 3.82, 44.83], [0.22, 3.83, 42.84], [1.62, 2.42, 42.84], [1.62, 2.42, 40.85], [0.22, 3.83, 40.85], [0.22, 3.83, 38.86], [1.62, 2.42, 38.86], [1.62, 2.42, 36.87], [0.22, 3.83, 36.87], [0.22, 3.83, 34.9], [1.63, 2.42, 34.88], [1.62, 2.43, 32.92], [0.22, 3.83, 32.91], [0.22, 3.82, 31.01], [1.62, 2.43, 30.92], [3.03, 3.82, 46.77], [4.43, 2.42, 46.86], [4.43, 2.43, 44.84], [3.03, 3.82, 44.83], [3.03, 3.83, 42.84], [4.43, 2.42, 42.84], [4.43, 2.42, 40.85], [3.03, 3.83, 40.85], [3.03, 3.83, 38.86], [4.43, 2.42, 38.86], [4.43, 2.42, 36.87], [3.03, 3.83, 36.87], [3.03, 3.83, 34.9], [4.43, 2.42, 34.87], [4.43, 2.42, 32.9], [3.04, 3.83, 32.89], [3.02, 3.81, 30.98], [4.42, 2.42, 30.85], [5.83, 3.82, 46.77], [7.23, 2.42, 46.86], [7.23, 2.43, 44.84], [5.83, 3.82, 44.83], [5.83, 3.83, 42.84], [7.23, 2.42, 42.84], [7.23, 2.42, 40.85], [5.83, 3.83, 40.85], [5.83, 3.83, 38.86], [7.23, 2.42, 38.86], [7.23, 2.42, 36.87], [5.83, 3.83, 36.87], [5.82, 3.83, 34.9], [7.23, 2.42, 34.88], [7.22, 2.42, 32.91], [5.82, 3.83, 32.88], [5.84, 3.82, 30.96], [7.24, 2.43, 30.9], [0.23, 1.02, 46.77], [1.63, 8.03, 46.86], [1.63, 8.03, 44.84], [0.23, 1.02, 44.83], [0.22, 1.02, 42.84], [1.62, 8.03, 42.84], [1.62, 8.03, 40.85], [0.22, 1.02, 40.85], [0.22, 1.02, 38.86], [1.62, 8.03, 38.86], [1.62, 8.03, 36.87], [0.22, 1.02, 36.87], [0.22, 1.02, 34.9], [1.63, 8.03, 34.87], [1.63, 8.03, 32.91], [0.22, 1.02, 32.9], [0.22, 1.03, 31.0], [1.62, 8.04, 30.86], [3.03, 1.02, 46.77], [4.43, 8.03, 46.86], [4.43, 8.03, 44.84], [3.03, 1.02, 44.83], [3.03, 1.02, 42.84], [4.43, 8.03, 42.84], [4.43, 8.03, 40.85], [3.03, 1.02, 40.85], [3.03, 1.02, 38.86], [4.43, 8.03, 38.86], [4.43, 8.03, 36.87], [3.03, 1.02, 36.87], [3.02, 1.02, 34.9], [4.43, 8.03, 34.87], [4.43, 8.03, 32.89], [3.03, 1.02, 32.88], [3.01, 1.03, 30.97], [4.42, 8.04, 30.8], [5.83, 1.02, 46.77], [7.23, 8.03, 46.86], [7.23, 8.03, 44.84], [5.83, 1.02, 44.83], [5.83, 1.02, 42.84], [7.23, 8.03, 42.84], [7.23, 8.03, 40.85], [5.83, 1.02, 40.85], [5.83, 1.02, 38.86], [7.23, 8.03, 38.86], [7.23, 8.03, 36.87], [5.83, 1.02, 36.87], [5.82, 1.02, 34.9], [7.23, 8.02, 34.87], [7.23, 8.02, 32.9], [5.82, 1.01, 32.87], [5.83, 1.03, 30.94], [7.24, 8.04, 30.84]], "relaxed_positions_A": [[2.1, 2.27, 7.08], [0.0, 8.29, 6.9], [8.4, 0.09, 9.74], [2.1, 2.0, 9.86], [2.1, 2.1, 12.88], [0.0, 0.0, 12.88], [0.0, 0.0, 15.85], [2.1, 2.1, 15.85], [2.1, 2.1, 18.83], [0.0, 0.0, 18.83], [0.0, 0.0, 21.8], [2.1, 2.1, 21.8], [2.1, 2.27, 24.94], [-0.0, 8.42, 24.81], [-0.0, 0.21, 27.56], [2.11, 2.08, 27.74], [2.1, 6.47, 7.08], [0.0, 4.08, 6.9], [8.4, 4.3, 9.74], [2.1, 6.2, 9.86], [2.1, 6.31, 12.88], [0.0, 4.2, 12.88], [0.0, 4.2, 15.85], [2.1, 6.31, 15.85], [2.1, 6.31, 18.83], [0.0, 4.2, 18.83], [0.0, 4.2, 21.8], [2.1, 6.31, 21.8], [2.1, 6.47, 24.94], [-0.0, 4.21, 24.83], [-0.0, 4.43, 27.57], [2.11, 6.3, 27.75], [6.31, 2.27, 7.08], [4.2, 8.29, 6.9], [4.2, 0.09, 9.74], [6.31, 2.0, 9.86], [6.31, 2.1, 12.88], [4.2, 0.0, 12.88], [4.2, 0.0, 15.85], [6.31, 2.1, 15.85], [6.31, 2.1, 18.83], [4.2, 0.0, 18.83], [4.2, 0.0, 21.8], [6.31, 2.1, 21.8], [6.3, 2.27, 24.94], [4.2, 8.42, 24.8], [4.21, 0.2, 27.55], [6.3, 2.08, 27.75], [6.31, 6.47, 7.08], [4.2, 4.08, 6.9], [4.2, 4.3, 9.74], [6.31, 6.2, 9.86], [6.31, 6.31, 12.88], [4.2, 4.2, 12.88], [4.2, 4.2, 15.85], [6.31, 6.31, 15.85], [6.31, 6.31, 18.83], [4.2, 4.2, 18.83], [4.2, 4.2, 21.8], [6.31, 6.31, 21.8], [6.3, 6.48, 24.93], [4.2, 4.22, 24.82], [4.21, 4.43, 27.57], [6.31, 6.29, 27.75], [0.22, 6.63, 46.81], [1.63, 5.23, 46.89], [1.63, 5.23, 44.87], [0.23, 6.63, 44.86], [0.22, 6.63, 42.87], [1.62, 5.23, 42.87], [1.62, 5.23, 40.88], [0.22, 6.63, 40.88], [0.22, 6.63, 38.89], [1.62, 5.23, 38.89], [1.62, 5.23, 36.9], [0.22, 6.63, 36.9], [0.22, 6.63, 34.91], [1.63, 5.23, 34.91], [1.62, 5.23, 32.92], [0.22, 6.64, 32.92], [0.22, 6.63, 30.97], [1.62, 5.22, 30.94], [3.03, 6.63, 46.81], [4.43, 5.23, 46.89], [4.43, 5.23, 44.87], [3.03, 6.63, 44.86], [3.02, 6.63, 42.87], [4.43, 5.23, 42.87], [4.43, 5.23, 40.88], [3.02, 6.63, 40.88], [3.02, 6.63, 38.89], [4.43, 5.23, 38.89], [4.43, 5.23, 36.9], [3.02, 6.63, 36.9], [3.03, 6.63, 34.91], [4.43, 5.23, 34.91], [4.43, 5.23, 32.91], [3.03, 6.63, 32.91], [3.02, 6.63, 30.94], [4.42, 5.22, 30.88], [5.83, 6.63, 46.81], [7.23, 5.23, 46.89], [7.23, 5.23, 44.87], [5.83, 6.63, 44.86], [5.83, 6.63, 42.87], [7.23, 5.23, 42.87], [7.23, 5.23, 40.88], [5.83, 6.63, 40.88], [5.83, 6.63, 38.89], [7.23, 5.23, 38.89], [7.23, 5.23, 36.9], [5.83, 6.63, 36.9], [5.82, 6.63, 34.91], [7.23, 5.23, 34.91], [7.23, 5.23, 32.92], [5.82, 6.63, 32.9], [5.83, 6.63, 30.93], [7.24, 5.22, 30.92], [0.22, 3.83, 46.81], [1.63, 2.43, 46.89], [1.63, 2.43, 44.87], [0.23, 3.83, 44.86], [0.22, 3.83, 42.87], [1.62, 2.43, 42.87], [1.62, 2.43, 40.88], [0.22, 3.83, 40.88], [0.22, 3.83, 38.89], [1.62, 2.43, 38.89], [1.62, 2.43, 36.9], [0.22, 3.83, 36.9], [0.22, 3.83, 34.92], [1.63, 2.43, 34.92], [1.62, 2.43, 32.94], [0.22, 3.83, 32.95], [0.22, 3.82, 31.01], [1.61, 2.44, 30.98], [3.03, 3.83, 46.81], [4.43, 2.43, 46.89], [4.43, 2.43, 44.87], [3.03, 3.83, 44.86], [3.02, 3.83, 42.87], [4.43, 2.43, 42.87], [4.43, 2.43, 40.88], [3.02, 3.83, 40.88], [3.02, 3.83, 38.89], [4.43, 2.43, 38.89], [4.43, 2.43, 36.9], [3.02, 3.83, 36.9], [3.03, 3.83, 34.92], [4.43, 2.43, 34.91], [4.43, 2.43, 32.91], [3.03, 3.83, 32.93], [3.02, 3.82, 30.98], [4.42, 2.43, 30.91], [5.83, 3.83, 46.81], [7.23, 2.43, 46.89], [7.23, 2.43, 44.87], [5.83, 3.83, 44.86], [5.83, 3.83, 42.87], [7.23, 2.43, 42.87], [7.23, 2.43, 40.88], [5.83, 3.83, 40.88], [5.83, 3.83, 38.89], [7.23, 2.43, 38.89], [7.23, 2.43, 36.9], [5.83, 3.83, 36.9], [5.82, 3.83, 34.91], [7.23, 2.43, 34.92], [7.22, 2.43, 32.93], [5.82, 3.83, 32.92], [5.83, 3.82, 30.97], [7.24, 2.43, 30.96], [0.22, 1.02, 46.81], [1.63, 8.03, 46.89], [1.63, 8.03, 44.87], [0.23, 1.03, 44.86], [0.22, 1.03, 42.87], [1.62, 8.03, 42.87], [1.62, 8.03, 40.88], [0.22, 1.03, 40.88], [0.22, 1.03, 38.89], [1.62, 8.03, 38.89], [1.62, 8.03, 36.9], [0.22, 1.03, 36.9], [0.22, 1.02, 34.92], [1.63, 8.03, 34.91], [1.63, 8.03, 32.92], [0.22, 1.02, 32.94], [0.22, 1.03, 31.01], [1.62, 8.04, 30.91], [3.03, 1.02, 46.81], [4.43, 8.03, 46.89], [4.43, 8.03, 44.87], [3.03, 1.03, 44.86], [3.02, 1.03, 42.87], [4.43, 8.03, 42.87], [4.43, 8.03, 40.88], [3.02, 1.03, 40.88], [3.02, 1.03, 38.89], [4.43, 8.03, 38.89], [4.43, 8.03, 36.9], [3.02, 1.03, 36.9], [3.03, 1.03, 34.92], [4.43, 8.03, 34.91], [4.43, 8.03, 32.9], [3.03, 1.02, 32.93], [3.01, 1.04, 30.97], [4.42, 8.04, 30.87], [5.83, 1.02, 46.81], [7.23, 8.03, 46.89], [7.23, 8.03, 44.87], [5.83, 1.03, 44.86], [5.83, 1.03, 42.87], [7.23, 8.03, 42.87], [7.23, 8.03, 40.88], [5.83, 1.03, 40.88], [5.83, 1.03, 38.89], [7.23, 8.03, 38.89], [7.23, 8.03, 36.9], [5.83, 1.03, 36.9], [5.82, 1.02, 34.91], [7.23, 8.03, 34.91], [7.22, 8.03, 32.91], [5.82, 1.02, 32.92], [5.83, 1.03, 30.95], [7.24, 8.04, 30.9]], "largest_force_eV_per_A": 0.055}, "run_times": ["structure search with the learned potential PET-MAD and D3 (226 atoms): 201 s on 16 vCPUs (Intel Xeon).", "r²SCAN+rVV10 potentials and edges of a bulk crystal in our DFT code, 2 runs (2 atoms): 3 to 4 s each on 16 vCPUs (AMD EPYC).", "HSE06 band edges of a bulk crystal in our DFT code, 2 runs (2 atoms): 4 to 5 s each on 16 vCPUs (AMD EPYC).", "r²SCAN+rVV10 relaxation of a slab in our DFT code, 3 runs (64 to 226 atoms): 92 to 686 s each on 16 vCPUs (Intel Xeon).", "r²SCAN+rVV10 single point of a slab in our DFT code (226 atoms): 363 s on 60 vCPUs (Intel Xeon).", "r²SCAN+rVV10 single point of a slab in our DFT code, 2 runs (64 to 162 atoms): 112 to 115 s each on 16 vCPUs (Intel Xeon)."]}